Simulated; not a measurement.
{"material": "amorphous Si₆₉Al₃₁ oxynitride with 37% N", "family": "silicate, aluminate and oxynitride glasses", "design": {"Al": 31, "Mg": 0, "Sr": 0, "La": 0, "Y": 0, "Sc": 0, "Ta": 0, "Ti": 0, "nitrogen": 37}, "nominal_atomic_percent": {"Si": 26.98, "Al": 12.12, "O": 38.36, "N": 22.53}, "method": "One small cell of this glass, which a learned potential quenched from the melt. r²SCAN in the DFT code relaxed the atoms without spin, in a cell whose volume the potential had set, and HSE06 was run on the result. A gap lies between a cell's highest filled and lowest empty levels at Γ, so tail and defect states count. The formation energy is from the elements' crystals and O₂ and N₂ molecules, with no correction. The quench is many orders of magnitude faster than any real melt's, and the glass has no hydrogen or pores, so a deposited film may be denser or lighter. This composition may crystallise, unmix or lose nitrogen when it is really melted.", "check_against_measurements": "None of these values has been checked against measurements.", "atoms_in_the_cell": {"Al": 9, "N": 17, "O": 30, "Si": 21}, "shows_crystalline_order": false, "formation_energy_ev_per_atom": -2.232, "r2scan_gap_ev": 3.841, "hse06_gap_ev": 4.767, "relaxation": {"converged": true, "steps": 6, "energy_change_ev": -0.097, "largest_force_left_ev_per_angstrom": 0.017}, "structure_from_the_learned_potential": {"cubic_cell_side_angstrom": 9.802, "positions_angstrom": {"Al": [[8.163, 1.701, 5.678], [1.071, 3.959, 8.968], [1.509, 1.538, 2.748], [1.96, 5.86, 4.294], [0.338, 6.449, 0.816], [9.538, 1.066, 0.359], [2.104, 9.058, 1.321], [7.639, 9.55, 3.049], [2.915, 3.15, 4.717]], "N": [[0.687, 5.325, 7.755], [7.716, 5.523, 7.201], [4.43, 2.126, 4.129], [5.956, 4.092, 5.57], [7.694, 5.674, 4.3], [3.088, 9.774, 2.917], [5.247, 6.539, 6.482], [6.413, 1.443, 6.286], [8.658, 6.596, 9.588], [5.1, 1.134, 1.431], [3.042, 5.06, 5.59], [9.44, 0.608, 6.354], [2.911, 0.076, 9.771], [7.9, 1.126, 1.471], [4.63, 9.278, 7.575], [9.792, 2.846, 2.509], [3.935, 2.039, 8.83]], "O": [[5.387, 4.401, 8.262], [8.101, 1.33, 3.923], [9.539, 7.724, 7.206], [2.844, 7.122, 7.349], [0.408, 6.327, 4.899], [7.34, 8.943, 7.225], [6.485, 0.869, 8.936], [7.082, 3.633, 2.65], [1.43, 9.106, 4.895], [1.125, 4.767, 0.759], [6.861, 8.646, 0.952], [6.05, 6.791, 9.063], [8.588, 3.384, 5.654], [2.553, 7.185, 3.42], [0.715, 0.341, 1.707], [2.685, 2.344, 1.654], [0.343, 2.466, 9.303], [1.987, 4.319, 3.378], [5.942, 9.609, 3.484], [6.791, 6.134, 1.733], [3.921, 8.418, 5.207], [9.229, 9.64, 9.0], [9.686, 5.771, 2.5], [2.816, 4.396, 8.255], [8.585, 8.113, 3.379], [1.592, 7.518, 0.913], [3.941, 2.823, 6.452], [2.264, 0.664, 7.021], [1.604, 1.882, 4.683], [5.088, 5.491, 3.641]], "Si": [[4.139, 3.428, 7.994], [9.091, 6.314, 7.899], [4.683, 0.758, 3.078], [2.257, 5.61, 7.164], [4.186, 7.873, 6.702], [0.748, 4.282, 2.288], [6.129, 5.81, 7.779], [3.629, 1.511, 0.625], [6.506, 0.49, 0.686], [2.768, 8.608, 4.105], [1.214, 0.635, 5.791], [9.018, 6.638, 3.875], [3.351, 0.475, 8.214], [6.175, 0.237, 7.462], [7.614, 4.65, 5.704], [8.954, 9.213, 7.488], [4.827, 5.38, 5.273], [5.347, 2.481, 5.519], [7.137, 7.072, 0.439], [8.173, 2.397, 2.62], [6.621, 5.198, 3.04]]}}, "structure_relaxed_by_dft": {"cubic_cell_side_angstrom": 9.802, "positions_angstrom": {"Al": [[8.18, 1.72, 5.702], [1.051, 3.92, 8.959], [1.52, 1.514, 2.73], [1.971, 5.876, 4.252], [0.337, 6.441, 0.794], [9.548, 1.039, 0.357], [2.117, 9.008, 1.302], [7.645, 9.556, 3.072], [2.923, 3.152, 4.725]], "N": [[0.675, 5.332, 7.783], [7.713, 5.544, 7.199], [4.449, 2.14, 4.14], [5.969, 4.113, 5.577], [7.705, 5.684, 4.303], [3.098, 9.794, 2.915], [5.236, 6.544, 6.493], [6.428, 1.458, 6.299], [8.644, 6.613, 9.589], [5.11, 1.152, 1.439], [3.044, 5.076, 5.572], [9.436, 0.606, 6.373], [2.929, 0.071, 9.79], [7.902, 1.098, 1.487], [4.619, 9.295, 7.558], [9.793, 2.826, 2.505], [3.927, 2.045, 8.838]], "O": [[5.393, 4.384, 8.257], [8.1, 1.344, 3.943], [9.534, 7.728, 7.203], [2.819, 7.135, 7.344], [0.426, 6.334, 4.891], [7.327, 8.94, 7.243], [6.478, 0.877, 8.94], [7.077, 3.633, 2.672], [1.442, 9.113, 4.906], [1.097, 4.749, 0.74], [6.819, 8.635, 0.921], [6.029, 6.757, 9.072], [8.599, 3.404, 5.669], [2.522, 7.221, 3.377], [0.735, 0.31, 1.699], [2.674, 2.351, 1.64], [0.351, 2.423, 9.282], [1.974, 4.326, 3.367], [5.95, 9.623, 3.509], [6.812, 6.136, 1.744], [3.917, 8.377, 5.196], [9.218, 9.604, 9.016], [9.697, 5.775, 2.487], [2.803, 4.375, 8.224], [8.62, 8.118, 3.37], [1.604, 7.49, 0.824], [3.955, 2.828, 6.448], [2.25, 0.667, 7.046], [1.617, 1.881, 4.698], [5.091, 5.521, 3.639]], "Si": [[4.142, 3.423, 7.992], [9.077, 6.333, 7.913], [4.699, 0.773, 3.08], [2.245, 5.619, 7.174], [4.174, 7.878, 6.706], [0.736, 4.269, 2.274], [6.122, 5.796, 7.778], [3.638, 1.503, 0.636], [6.502, 0.486, 0.69], [2.767, 8.625, 4.097], [1.209, 0.631, 5.809], [9.031, 6.637, 3.864], [3.344, 0.484, 8.233], [6.171, 0.244, 7.468], [7.623, 4.666, 5.71], [8.937, 9.207, 7.5], [4.836, 5.397, 5.27], [5.361, 2.494, 5.532], [7.121, 7.072, 0.434], [8.166, 2.39, 2.627], [6.629, 5.201, 3.049]]}}, "run_times": ["a learned potential's quench at 7 K/ps in LAMMPS, 4 melts to a run, 4 runs (399 to 404 atoms): 3,600 to 4,144 s each on 4 vCPUs (AMD EPYC).", "a learned potential's quench of 6 small cells in LAMMPS (79 atoms): 227 s on 4 vCPUs (AMD EPYC).", "r²SCAN relaxation, 6 runs (77 to 79 atoms): 15 to 54 s each on 16 vCPUs (AMD EPYC, Intel Xeon).", "r²SCAN single point, 6 runs (77 to 79 atoms): 5 to 14 s each on 16 vCPUs (AMD EPYC, Intel Xeon).", "HSE06 single point, 6 runs (77 to 79 atoms): 11 to 26 s each on 16 vCPUs (AMD EPYC, Intel Xeon)."]}